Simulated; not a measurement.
{"formula": "Cs6TcP4", "space_group": "P6_3mc", "property": "magnetic ground state among collinear orders", "method": {"name": "r²SCAN+rVV10", "program": "dft", "known_error": "On metals with no moment on V to Ni or in an f shell in our tests, it told rightly whether a magnet has a net moment or is an antiferromagnet in 4 of 7, gave moments to 7 of 18 that have no magnetic order, and made weak magnets' moments several times too large. Its competing phases and elements may have used any of our builds. Put on one zero, their energies agreed within 0.13 meV per atom in nine of ten, but about one magnetic run in fifty ended in another state."}, "notes": ["The moments are spins alone, and a site's is that within a sphere whose radius is about 0.4 of its atom's shortest bond."], "caution": "Some of these results are doubtful; see the notes after them.", "values": {"magnetic_order": "antiferromagnetic", "kind_of_order_is_decided_in_this_method": false, "net_moment_μB_per_formula_unit": 0.0, "site_moments_μB": {"Tc": [0.18, -0.18]}, "list_of_orders": [{"order": "the ground state's order (spins opposed in 2/3 of the Tc–Tc pairs at 7.51 Å)", "energy_meV_per_magnetic_atom": -3.7}, {"order": "parallel spins", "energy_meV_per_magnetic_atom": 0}, {"order": "no moments", "energy_meV_per_magnetic_atom": 4.7}]}, "structure": {"cell": {"a": 10.706, "c": 8.548}, "sites": [["Cs", "6c", 0.144, 0.856, 0], ["Cs", "6c", 0.4635, 0.5365, 0.3099], ["Tc", "2b", "1/3", "2/3", 0.7086], ["P", "2b", "1/3", "2/3", 0.9729], ["P", "6c", 0.218, 0.782, 0.6247]], "relaxed_in": "r²SCAN+rVV10", "starting_structure": "a guess, made by putting other elements into another crystal's structure, and relaxing or resizing it with learned potentials"}, "ground_state": {"method": "r²SCAN+rVV10", "program": "dft", "energy_above_hull_meV_per_atom": 0}, "notes_on_the_results": {"notes": ["By their coarse meshes of k-points, the list's energies can be several meV off.", "The magnetic order is undecided, since the lowest states are too close to rank with confidence. One of them has a net moment of 0.8 μB per formula unit, and the values are for another. Spins are opposed in 2/3 of the Tc–Tc pairs at 7.51 Å and in none at 8.55 Å. The spins form alternating (110) layers, 5.4 Å apart. DFT often gives a metal weak moments that the real one lacks, so this one's may not be real.", "This is the lowest state found from six collinear starts. The list's distances and energies, per Tc, are from rougher runs with fewer k-points, on the structure relaxed from parallel spins. With the two compared states relaxed and with the full k-points, this state lies 2.3 meV per Tc below parallel spins.", "The ground state's Fermi level lies about 0.3 eV above a gap of about 0.4 eV, with 4 electrons between them for every 44 atoms."]}}